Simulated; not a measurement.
{"formula": "Ti2InSb3", "space_group": "P-4m2", "property": "orbital make-up of the electronic states", "method": {"name": "r²SCAN, with Löwdin's projections of the states", "program": "our DFT code", "known_error": "In our tests on 61 crystals, our DFT code and VASP agreed within 0.05 eV on a centre and 1 point on a share nine times in ten, but another choice of orbitals often changes a share by 10 to 60% of itself, and typically moves a centre by 0.1 eV, or by 0.3 for an early metal's d and 0.7 for a metal's p."}, "notes": ["Our DFT code projects the states on free atoms' orbitals, made orthogonal by Löwdin's method, and our own script averages over energy, so counts and shares are approximate.", "A shell's centre is the mean energy of the middle 80% of its filled states, over all its element's atoms, and its marks are the means around their 10% and 90% points. Its count includes its share of the bonds, so a formally empty shell has one too.", "Energies are from the Fermi level, and states are counted down to −17 eV. A shell may have gaps between its marks, so its centre is a mean and needn't be a level. Weight in a distant band can pull a mark far out, and the centre too.", "Densities of states are of both spins, and are converged to about 5%, except beside narrow peaks and in dips. Those at the Fermi level are averaged over about 0.1 eV, so beside a steep edge they take in its tail.", "The rest of the states lies in shells that aren't named, such as most elements' outer s, or in no orbital, as between the atoms. Most metals' empty p shells aren't projected on, so their neighbours' counts and shares take in part of that weight.", "These states are calculated without spin–orbit coupling, which would split In 5p and Sb 5p."], "caution": "The crystal's structure or ground state is in some doubt; see the notes after the results.", "structure": {"cell": {"a": 3.969, "c": 8.361}, "sites": [["Ti", "2g", 0, 0.5, 0.2679], ["In", "1a", 0, 0, 0], ["Sb", "1b", 0.5, 0.5, 0], ["Sb", "2g", 0, 0.5, 0.6184]], "relaxed_in": "r²SCAN", "starting_structure": "a guess, made by putting other elements into a structure that a learned potential had relaxed, and scaling its cell"}, "values": {"filled_shells": {"Ti 3d": {"electrons_per_atom": 3.0, "centre_eV": -1.48, "lower_mark_eV": -4.8, "upper_mark_eV": -0.4}, "In 5s": {"electrons_per_atom": 1.2, "centre_eV": -6.18, "lower_mark_eV": -11.2, "upper_mark_eV": -1.9}, "In 5p": {"electrons_per_atom": 2.2, "centre_eV": null, "lower_mark_eV": null, "upper_mark_eV": -0.8}, "Sb 5s": {"electrons_per_atom": 1.6, "centre_eV": -9.38, "lower_mark_eV": -11.4, "upper_mark_eV": -5.1}, "Sb 5p": {"electrons_per_atom": 3.5, "centre_eV": -3.02, "lower_mark_eV": -6.4, "upper_mark_eV": -0.9}}, "states_at_the_fermi_level_per_eV_per_atom": 0.26, "mean_states_per_eV_per_atom_in_ranges_from_the_fermi_level": {"−1.5 to 0 eV": 0.71, "−0.3 to 0 eV": 0.38, "0 to 0.3 eV": 0.52, "0 to 1.5 eV": 0.73}, "shares_at_the_fermi_level_percent": {"Ti 3d": 62, "Sb 5p": 23, "In 5p": 7, "Sb 5s": 2, "In 5s": 2, "the rest": 5}, "states_at_the_fermi_level_per_eV_per_atom_of_its_element": {"Ti 3d": 0.49, "In 5s": 0.027, "In 5p": 0.1, "Sb 5s": 0.011, "Sb 5p": 0.12}}, "ground_state": {"method": "r²SCAN", "program": "our DFT code", "energy_above_hull_meV_per_atom": 164, "magnetic_order": "antiferromagnetic"}, "notes_on_the_results": {"notes": ["Part of In 5p lies far down, among the s bands, which pull its lower mark down to −11.0 eV, and can pull its centre too, which comes out at −4.47 eV, so neither is given as a value.", "Within 1.5 eV of the Fermi level the density of states, per eV and atom and averaged over about 0.1 eV, is highest (2.13) at the upper end of that range. Within 1.5 eV of the Fermi level it is lowest (0.23) at −0.05 eV.", "The remaining notes are on the crystal's structure and ground state.", "Only some starts reach its moments, and DFT often gives such a metal moments that the real one lacks, so this one's may not be real."]}, "run_times": {"this_property": ["Our DFT code, r²SCAN single point with density of states (12 atoms, 245 k-points, 1,152-point k-mesh for the density of states, spin-polarised): 3.3 min on 16 vCPUs (AMD EPYC)."]}}